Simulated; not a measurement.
{"series": "Whole layers on Pt(111)", "what_changes": "the metal", "about": "These values are gathered from the members' own records, and the series may have further members that aren't given here. A pair of members is compared in the methods that have both. The methods disagree on it if two put it in opposite orders, each by more than any stated margin, and it's otherwise too close to tell if one is within that margin. Signs are counted likewise. A percentage is null where the mean size is within the margin. Agreement between methods doesn't show that they're right.", "quantities": [{"quantity": "layer 1's energy per atom over the bulk metal, in eV", "methods_and_checks": ["Slab DFT in our DFT code, on pseudomorphic layers in the face's smallest cell, whose stacking r²SCAN+rVV10 chose and each method relaxed (VASP's values are single points). A negative first layer wets. This method missed our own mark against measurements. In r²SCAN+rVV10 the first layer's sign gave the observed growth in 29 of 35 pairs, and wrongly said 'wets' in 1 and 'does not wet' in 5, while guessing that metals alone are wetted gets 29. Most of the latter misses are cobalt's. Real growth needn't be in equilibrium, and no nitride or carbide was among those pairs. On twelve of their own faces, metals' layers, which should be zero, were within 0.04 eV of it (about 1% of their cohesive energies). The smallest cell can hold a layer that isn't stable. "], "members": [{"member": "Ag", "note": "Its own record lists doubts.", "r²SCAN+rVV10": -0.33, "PBEsol": -0.31, "rev-vdW-DF2": -0.31, "RPBE": -0.25}, {"member": "Al", "note": "Its own record lists doubts.", "r²SCAN+rVV10": -1.19, "PBEsol": -1.12, "rev-vdW-DF2": -1.12, "RPBE": -0.99}, {"member": "Au", "note": "Its own record lists doubts.", "r²SCAN+rVV10": -0.28, "PBEsol": -0.29, "rev-vdW-DF2": -0.28, "RPBE": -0.26}, {"member": "Co", "note": "Its own record lists doubts.", "r²SCAN+rVV10": 0.25, "PBEsol": 0.47, "rev-vdW-DF2": 0.42, "RPBE": 0.37}, {"member": "Cu", "note": "Its own record lists doubts.", "r²SCAN+rVV10": -0.09, "PBEsol": -0.08, "rev-vdW-DF2": -0.13, "RPBE": -0.11}, {"member": "Fe", "note": "Its own record lists doubts.", "r²SCAN+rVV10": 0.02, "PBEsol": 0.3, "rev-vdW-DF2": 0.24, "RPBE": 0.17}, {"member": "Ir", "note": "Its own record lists doubts.", "r²SCAN+rVV10": 0.6, "PBEsol": 0.57, "rev-vdW-DF2": 0.56, "RPBE": 0.58}, {"member": "Nb", "note": "Its own record lists doubts.", "r²SCAN+rVV10": -0.17, "PBEsol": -0.13, "rev-vdW-DF2": -0.13, "RPBE": -0.06}, {"member": "Ni", "note": "Its own record lists doubts.", "r²SCAN+rVV10": 0.24, "PBEsol": 0.37, "rev-vdW-DF2": 0.31, "RPBE": 0.28}, {"member": "Os", "note": "Its own record lists doubts.", "r²SCAN+rVV10": 0.97, "PBEsol": 0.92, "rev-vdW-DF2": 0.92, "RPBE": 0.97}, {"member": "Pd", "note": "Its own record lists doubts.", "r²SCAN+rVV10": -0.07, "PBEsol": -0.07, "rev-vdW-DF2": -0.08, "RPBE": -0.08}, {"member": "Re", "note": "Its own record lists doubts.", "r²SCAN+rVV10": 0.57, "PBEsol": 0.55, "rev-vdW-DF2": 0.57, "RPBE": 0.63}, {"member": "Rh", "note": "Its own record lists doubts.", "r²SCAN+rVV10": 0.29, "PBEsol": 0.38, "rev-vdW-DF2": 0.36, "RPBE": 0.33}, {"member": "Ta", "note": "Its own record lists doubts.", "r²SCAN+rVV10": -0.05, "PBEsol": -0.03, "rev-vdW-DF2": -0.04, "RPBE": 0.04}, {"member": "Ti", "note": "Its own record lists doubts.", "r²SCAN+rVV10": -0.71, "PBEsol": -0.62, "rev-vdW-DF2": -0.62, "RPBE": -0.51}, {"member": "V", "note": "Its own record lists doubts.", "r²SCAN+rVV10": -0.09, "PBEsol": 0.01, "rev-vdW-DF2": 0.01, "RPBE": 0.05}, {"member": "W", "note": "Its own record lists doubts.", "r²SCAN+rVV10": 0.46, "PBEsol": 0.4, "rev-vdW-DF2": 0.41, "RPBE": 0.49}], "agreement": {"margin": 0.04, "PBEsol against r²SCAN+rVV10": {"on_each_member's_sign": {"agree": 14, "disagree": 0, "too_close_to_tell": 3}, "on_each_pair's_order": {"agree": 122, "disagree": 1, "too_close_to_tell": 13}, "mean_difference": 0.0529, "mean_absolute_difference_as_percent_of_the_mean_size": 19.4, "mean_absolute_difference_in_changes_between_members_as_percent_of_their_mean_size": 17.8}, "rev-vdW-DF2 against r²SCAN+rVV10": {"on_each_member's_sign": {"agree": 14, "disagree": 0, "too_close_to_tell": 3}, "on_each_pair's_order": {"agree": 124, "disagree": 0, "too_close_to_tell": 12}, "mean_difference": 0.0394, "mean_absolute_difference_as_percent_of_the_mean_size": 16.5, "mean_absolute_difference_in_changes_between_members_as_percent_of_their_mean_size": 15.0}, "RPBE against r²SCAN+rVV10": {"on_each_member's_sign": {"agree": 14, "disagree": 1, "too_close_to_tell": 2}, "on_each_pair's_order": {"agree": 124, "disagree": 1, "too_close_to_tell": 11}, "mean_difference": 0.0724, "mean_absolute_difference_as_percent_of_the_mean_size": 20.8, "mean_absolute_difference_in_changes_between_members_as_percent_of_their_mean_size": 14.7}}}, {"quantity": "layer 2's energy per atom over the bulk metal, in eV", "methods_and_checks": ["Slab DFT in our DFT code, on pseudomorphic layers in the face's smallest cell, whose stacking r²SCAN+rVV10 chose and each method relaxed (VASP's values are single points). A negative first layer wets. This method missed our own mark against measurements. In r²SCAN+rVV10 the first layer's sign gave the observed growth in 29 of 35 pairs, and wrongly said 'wets' in 1 and 'does not wet' in 5, while guessing that metals alone are wetted gets 29. Most of the latter misses are cobalt's. Real growth needn't be in equilibrium, and no nitride or carbide was among those pairs. On twelve of their own faces, metals' layers, which should be zero, were within 0.04 eV of it (about 1% of their cohesive energies). The smallest cell can hold a layer that isn't stable. "], "members": [{"member": "Ag", "note": "Its own record lists doubts.", "r²SCAN+rVV10": -0.03, "PBEsol": -0.03, "rev-vdW-DF2": -0.03, "RPBE": 0.0}, {"member": "Al", "note": "Its own record lists doubts.", "r²SCAN+rVV10": -0.2, "PBEsol": -0.17, "rev-vdW-DF2": -0.18, "RPBE": -0.18}, {"member": "Au", "note": "Its own record lists doubts.", "r²SCAN+rVV10": -0.04, "PBEsol": -0.04, "rev-vdW-DF2": -0.03, "RPBE": -0.03}, {"member": "Co", "note": "Its own record lists doubts.", "r²SCAN+rVV10": 0.07, "PBEsol": 0.12, "rev-vdW-DF2": 0.1, "RPBE": 0.06}, {"member": "Cu", "note": "Its own record lists doubts.", "r²SCAN+rVV10": 0.05, "PBEsol": 0.05, "rev-vdW-DF2": 0.03, "RPBE": 0.01}, {"member": "Fe", "note": "Its own record lists doubts.", "r²SCAN+rVV10": 0.05, "PBEsol": 0.2, "rev-vdW-DF2": 0.15, "RPBE": 0.1}, {"member": "Ir", "note": "Its own record lists doubts.", "r²SCAN+rVV10": -0.09, "PBEsol": -0.09, "rev-vdW-DF2": -0.08, "RPBE": -0.08}, {"member": "Nb", "note": "Its own record lists doubts.", "r²SCAN+rVV10": 0.04, "PBEsol": 0.03, "rev-vdW-DF2": 0.01, "RPBE": 0.02}, {"member": "Ni", "note": "Its own record lists doubts.", "r²SCAN+rVV10": 0.15, "PBEsol": 0.2, "rev-vdW-DF2": 0.16, "RPBE": 0.13}, {"member": "Os", "note": "Its own record lists doubts.", "r²SCAN+rVV10": -0.24, "PBEsol": -0.24, "rev-vdW-DF2": -0.23, "RPBE": -0.23}, {"member": "Pd", "note": "Its own record lists doubts.", "r²SCAN+rVV10": -0.04, "PBEsol": -0.03, "rev-vdW-DF2": -0.03, "RPBE": -0.03}, {"member": "Re", "note": "Its own record lists doubts.", "r²SCAN+rVV10": -0.42, "PBEsol": -0.38, "rev-vdW-DF2": -0.4, "RPBE": -0.4}, {"member": "Rh", "note": "Its own record lists doubts.", "r²SCAN+rVV10": 0.0, "PBEsol": -0.06, "rev-vdW-DF2": -0.05, "RPBE": -0.04}, {"member": "Ta", "note": "Its own record lists doubts.", "r²SCAN+rVV10": -0.02, "PBEsol": -0.03, "rev-vdW-DF2": -0.06, "RPBE": -0.04}, {"member": "Ti", "note": "Its own record lists doubts.", "r²SCAN+rVV10": -0.13, "PBEsol": -0.13, "rev-vdW-DF2": -0.16, "RPBE": -0.11}, {"member": "V", "note": "Its own record lists doubts.", "r²SCAN+rVV10": -0.25, "PBEsol": -0.19, "rev-vdW-DF2": -0.2, "RPBE": -0.19}, {"member": "W", "note": "Its own record lists doubts.", "r²SCAN+rVV10": 0.35, "PBEsol": 0.3, "rev-vdW-DF2": 0.27, "RPBE": 0.28}], "agreement": {"margin": 0.04, "PBEsol against r²SCAN+rVV10": {"on_each_member's_sign": {"agree": 11, "disagree": 0, "too_close_to_tell": 6}, "on_each_pair's_order": {"agree": 112, "disagree": 0, "too_close_to_tell": 24}, "mean_difference": 0.0153, "mean_absolute_difference_as_percent_of_the_mean_size": 24.0, "mean_absolute_difference_in_changes_between_members_as_percent_of_their_mean_size": 25.5}, "rev-vdW-DF2 against r²SCAN+rVV10": {"on_each_member's_sign": {"agree": 10, "disagree": 0, "too_close_to_tell": 7}, "on_each_pair's_order": {"agree": 107, "disagree": 0, "too_close_to_tell": 29}, "mean_difference": 0.00118, "mean_absolute_difference_as_percent_of_the_mean_size": 24.0, "mean_absolute_difference_in_changes_between_members_as_percent_of_their_mean_size": 23.5}, "RPBE against r²SCAN+rVV10": {"on_each_member's_sign": {"agree": 10, "disagree": 0, "too_close_to_tell": 7}, "on_each_pair's_order": {"agree": 108, "disagree": 0, "too_close_to_tell": 28}, "mean_difference": 0.00118, "mean_absolute_difference_as_percent_of_the_mean_size": 21.2, "mean_absolute_difference_in_changes_between_members_as_percent_of_their_mean_size": 19.7}}}, {"quantity": "the first layer buried under the substrate's top one, over lying on it, in eV per atom", "methods_and_checks": ["Slab DFT in our DFT code, on pseudomorphic layers in the face's smallest cell, whose stacking r²SCAN+rVV10 chose and each method relaxed (VASP's values are single points). A negative first layer wets. This method missed our own mark against measurements. In r²SCAN+rVV10 the first layer's sign gave the observed growth in 29 of 35 pairs, and wrongly said 'wets' in 1 and 'does not wet' in 5, while guessing that metals alone are wetted gets 29. Most of the latter misses are cobalt's. Real growth needn't be in equilibrium, and no nitride or carbide was among those pairs. On twelve of their own faces, metals' layers, which should be zero, were within 0.04 eV of it (about 1% of their cohesive energies). The smallest cell can hold a layer that isn't stable. "], "members": [{"member": "Ag", "note": "Its own record lists doubts.", "r²SCAN+rVV10": 0.07, "PBEsol": 0.13, "rev-vdW-DF2": 0.12, "RPBE": 0.09}, {"member": "Al", "note": "Its own record lists doubts.", "r²SCAN+rVV10": -1.12, "PBEsol": -1.07, "rev-vdW-DF2": -1.08, "RPBE": -1.2}, {"member": "Au", "note": "Its own record lists doubts.", "r²SCAN+rVV10": 0.29, "PBEsol": 0.31, "rev-vdW-DF2": 0.3, "RPBE": 0.28}, {"member": "Co", "note": "Its own record lists doubts.", "r²SCAN+rVV10": -0.79, "PBEsol": -0.72, "rev-vdW-DF2": -0.69, "RPBE": -0.73}, {"member": "Cu", "note": "Its own record lists doubts.", "r²SCAN+rVV10": -0.4, "PBEsol": -0.34, "rev-vdW-DF2": -0.3, "RPBE": -0.35}, {"member": "Fe", "note": "Its own record lists doubts.", "r²SCAN+rVV10": -0.95, "PBEsol": -0.92, "rev-vdW-DF2": -0.89, "RPBE": -0.93}, {"member": "Ir", "note": "Its own record lists doubts.", "r²SCAN+rVV10": -0.41, "PBEsol": -0.41, "rev-vdW-DF2": -0.4, "RPBE": -0.4}, {"member": "Nb", "note": "Its own record lists doubts.", "r²SCAN+rVV10": -1.35, "PBEsol": -1.33, "rev-vdW-DF2": -1.35, "RPBE": -1.38}, {"member": "Ni", "note": "Its own record lists doubts.", "r²SCAN+rVV10": -0.82, "PBEsol": -0.59, "rev-vdW-DF2": -0.56, "RPBE": -0.61}, {"member": "Os", "note": "Its own record lists doubts.", "r²SCAN+rVV10": -0.68, "PBEsol": -0.68, "rev-vdW-DF2": -0.67, "RPBE": -0.69}, {"member": "Pd", "note": "Its own record lists doubts.", "r²SCAN+rVV10": -0.08, "PBEsol": -0.06, "rev-vdW-DF2": -0.05, "RPBE": -0.04}, {"member": "Re", "note": "Its own record lists doubts.", "r²SCAN+rVV10": -0.89, "PBEsol": -0.9, "rev-vdW-DF2": -0.89, "RPBE": -0.93}, {"member": "Rh", "note": "Its own record lists doubts.", "r²SCAN+rVV10": -0.4, "PBEsol": -0.41, "rev-vdW-DF2": -0.39, "RPBE": -0.37}, {"member": "Ta", "note": "Its own record lists doubts.", "r²SCAN+rVV10": -1.46, "PBEsol": -1.42, "rev-vdW-DF2": -1.43, "RPBE": -1.46}, {"member": "Ti", "note": "Its own record lists doubts.", "r²SCAN+rVV10": -1.48, "PBEsol": -1.5, "rev-vdW-DF2": -1.5, "RPBE": -1.51}, {"member": "V", "note": "Its own record lists doubts.", "r²SCAN+rVV10": -1.46, "PBEsol": -1.48, "rev-vdW-DF2": -1.47, "RPBE": -1.48}, {"member": "W", "note": "Its own record lists doubts.", "r²SCAN+rVV10": -1.12, "PBEsol": -1.12, "rev-vdW-DF2": -1.12, "RPBE": -1.15}], "agreement": {"margin": 0.04, "PBEsol against r²SCAN+rVV10": {"on_each_member's_sign": {"agree": 17, "disagree": 0}, "on_each_pair's_order": {"agree": 125, "disagree": 1, "too_close_to_tell": 10}, "mean_difference": 0.0318, "mean_absolute_difference_as_percent_of_the_mean_size": 4.8, "mean_absolute_difference_in_changes_between_members_as_percent_of_their_mean_size": 8.7}, "rev-vdW-DF2 against r²SCAN+rVV10": {"on_each_member's_sign": {"agree": 17, "disagree": 0}, "on_each_pair's_order": {"agree": 125, "disagree": 1, "too_close_to_tell": 10}, "mean_difference": 0.04, "mean_absolute_difference_as_percent_of_the_mean_size": 5.4, "mean_absolute_difference_in_changes_between_members_as_percent_of_their_mean_size": 9.8}, "RPBE against r²SCAN+rVV10": {"on_each_member's_sign": {"agree": 16, "disagree": 0, "too_close_to_tell": 1}, "on_each_pair's_order": {"agree": 125, "disagree": 1, "too_close_to_tell": 10}, "mean_difference": 0.0112, "mean_absolute_difference_as_percent_of_the_mean_size": 5.0, "mean_absolute_difference_in_changes_between_members_as_percent_of_their_mean_size": 9.9}}}]}